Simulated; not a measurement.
{"material": "perovskite CaTiO₃ with 4 Sn for Ti in 8 formula units, with its cations in a quasi-random order, stress-free", "wanted": "its energy against competing phases", "series": ["perovskite ATiO₃ with 4 Sn for Ti in 8 formula units, with its cations in a quasi-random order, stress-free: A changes", "perovskite CaTiO₃ with 4 M for Ti in 8 formula units, with its cations in a quasi-random order, stress-free: M changes", "perovskite CaTiO₃ with n times 1 Sn for Ti, with its cations in a quasi-random order, stress-free: the share changes"], "method": "Plane-wave PAW DFT in VASP 6.6.1 (a patched build, r10), at 0 K and without spin, in a neutral periodic cell, Ca₈Ti₄Sn₄O₂₄. It has a cutoff of 600 eV, mostly the GW potentials, a correction for Pulay stress, and 8 k-points, moved a quarter of a step off Γ. Its cations' order is the one in that cell whose pair correlations are nearest to a random alloy's. The learned potential PET-MAD searched for distortions from 34 shaken starts, and PBEsol relaxed its lowest 3 minima and went on from the lowest. As the cell repeats, its added Sn atoms form an endless network of sites under 4 Å apart. Each functional relaxed the atoms and the lattice itself, and went on downhill wherever a vibration at Γ was unstable, alone or with a strain, whose stiffness was taken from the learned potential. So only distortions with this cell's period were tried. Each other phase has its own search and relaxations, in a cell and on a k-mesh of its own. HSE06's energies are for the r²SCAN+rVV10 structures, as PBEsol's on a fine k-mesh plus the hybrid's change from it on a coarse one.", "definitions": "A formula unit is that of the undoped host, CaTiO₃, with its share of any added or missing atoms. Energies have no zero-point or thermal part, and no surfaces. A cell's framework is the bonds of the cations on Ti's sites, up to 1.3 times each one's mean length. The cell counts as its phase while it keeps most of the ideal framework's bonds, gains few others, and keeps roughly its shape, so it may be tilted, distorted, or rebuilt around a dopant. Coordinations are Hoppe's effective ones. Other compounds of these elements, which weren't tried, may lie lower.", "known_errors": ["These energies have no check against measurements for such oxides.", "In four cases, finer k-meshes moved these energies by up to 1.5 meV per formula unit (6% of that difference), and HSE06's by up to 4 meV (1% of that one).", "A doped cell is one arrangement, and not an average over them. So the arrangement, and the cell's shape, can decide the sign of a change, and of a trend with the share.", "The learned potential slightly favours polar forms. Of the first 135 cells that were searched again from another seed, two ended lower, by 1 and 4 meV per formula unit. "], "a_formula_unit_could_split_into": {"perovskite CaTiO₃": 0.5, "perovskite CaSnO₃": 0.5}, "its energy over the compounds into which it could split, in meV per formula unit": {"r²SCAN+rVV10": 47.3, "PBEsol": 49.1, "LDA": 52.5, "HSE06": 48.9, "methods_agree_on_the_sign": "yes"}, "each_phase_in_r²SCAN+rVV10": {"perovskite": {"space_group": "P1", "a_b_c_A": [3.89, 3.889, 3.866], "volume_per_formula_unit_A3": 58.45, "mean_bond_A_and_coordination": {"Ca": [2.445, 7.1], "Ti": [1.956, 5.7], "Sn": [2.047, 6.0]}, "framework's_bonds": {"ideal": 48, "lost": 0, "new": 0}, "largest_shift_from_an_ideal_site_A": 0.66, "HSE06_gap_eV": 4.74}, "perovskite CaTiO₃": {"space_group": "Pnma", "a_b_c_A": [3.813, 3.813, 3.802], "volume_per_formula_unit_A3": 55.25, "mean_bond_A_and_coordination": {"Ca": [2.462, 7.7], "Ti": [1.953, 6.0]}, "framework's_bonds": {"ideal": 24, "lost": 0, "new": 0}, "largest_shift_from_an_ideal_site_A": 0.44, "HSE06_gap_eV": 3.97}, "perovskite CaSnO₃": {"space_group": "Pnma", "a_b_c_A": [3.949, 3.949, 3.936], "volume_per_formula_unit_A3": 61.37, "mean_bond_A_and_coordination": {"Ca": [2.429, 6.5], "Sn": [2.062, 6.0]}, "framework's_bonds": {"ideal": 24, "lost": 0, "new": 0}, "largest_shift_from_an_ideal_site_A": 0.62, "HSE06_gap_eV": 4.28}}, "run_times": ["a search with the learned potential PET-MAD, 3 runs (20 to 40 atoms): 67 to 206 s each on 16 vCPUs (AMD EPYC, Intel Xeon).", "PBEsol relaxation in VASP, 4 runs (40 atoms): 266 to 424 s each on 32 vCPUs (AMD EPYC, Intel Xeon).", "PBEsol forces on displaced atoms in VASP, 13 runs (40 atoms): 1,555 to 2,432 s each on 32 vCPUs (AMD EPYC, Intel Xeon).", "r²SCAN+rVV10 relaxation in VASP (40 atoms): 1,152 s on 32 vCPUs (Intel Xeon).", "PBEsol permittivity and Born charges by perturbation theory in VASP, 2 runs (40 atoms): 2,161 to 2,352 s each on 32 vCPUs (AMD EPYC, Intel Xeon).", "r²SCAN+rVV10 forces on displaced atoms in VASP, 9 runs (40 atoms): 950 to 1,648 s each on 32 vCPUs (AMD EPYC).", "r²SCAN+rVV10 relaxation under constant forces in VASP, 3 runs (40 atoms): 900 to 1,592 s each on 32 vCPUs (AMD EPYC).", "r²SCAN+rVV10 levels on a fine mesh in VASP (40 atoms): 859 s on 32 vCPUs (AMD EPYC).", "PBEsol relaxation under constant forces in VASP, 2 runs (40 atoms): 397 to 954 s each on 32 vCPUs (AMD EPYC).", "PBEsol levels on a fine mesh in VASP, 2 runs (40 atoms): 417 to 818 s each on 32 vCPUs (AMD EPYC).", "LDA relaxation in VASP (40 atoms): 601 s on 32 vCPUs (AMD EPYC).", "LDA forces on displaced atoms in VASP, 5 runs (40 atoms): 185 to 1,736 s each on 32 vCPUs (AMD EPYC, Intel Xeon).", "LDA permittivity and Born charges by perturbation theory in VASP (40 atoms): 1,448 s on 32 vCPUs (AMD EPYC).", "LDA relaxation under constant forces in VASP, 2 runs (40 atoms): 460 to 527 s each on 32 vCPUs (AMD EPYC).", "LDA levels on a fine mesh in VASP (40 atoms): 596 s on 32 vCPUs (AMD EPYC).", "HSE06 single point in VASP, 3 runs (20 to 40 atoms): 344 to 1,371 s each on 32 vCPUs (AMD EPYC, Intel Xeon).", "dielectric-dependent hybrid single point in VASP (40 atoms): 1,194 s on 32 vCPUs (AMD EPYC).", "PBEsol relaxation in VASP, 4 runs (20 atoms): 103 to 178 s each on 16 vCPUs (AMD EPYC, Intel Xeon).", "PBEsol forces on displaced atoms in VASP, 4 runs (20 atoms): 582 to 704 s each on 16 vCPUs (AMD EPYC, Intel Xeon).", "r²SCAN+rVV10 relaxation in VASP, 2 runs (20 atoms): 630 to 691 s each on 16 vCPUs (AMD EPYC).", "PBEsol permittivity and Born charges by perturbation theory in VASP, 2 runs (20 atoms): 832 to 872 s each on 16 vCPUs (AMD EPYC).", "r²SCAN+rVV10 forces on displaced atoms in VASP, 5 runs (20 atoms): 498 to 1,066 s each on 16 vCPUs (AMD EPYC, Intel Xeon).", "LDA relaxation in VASP, 2 runs (20 atoms): 141 to 183 s each on 16 vCPUs (AMD EPYC, Intel Xeon).", "LDA forces on displaced atoms in VASP, 3 runs (20 atoms): 151 to 623 s each on 16 vCPUs (AMD EPYC).", "PBEsol levels on a fine mesh in VASP, 2 runs (20 atoms): 107 to 136 s each on 16 vCPUs (Intel Xeon)."]}